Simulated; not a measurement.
{"formula": "CaMn4In8", "space_group": "I4/mmm", "property": "a calculation that gave no result", "of": {"calculation": "magnetocrystalline anisotropy", "settings": {"functional": "r2SCAN", "self-consistent": false}}, "method": {"name": "magnetocrystalline anisotropy, for the crystal as relaxed in r²SCAN", "program": "dft"}, "notes": ["The remaining notes are on the crystal's structure and ground state.", "A non-collinear magnetic order, of which none was calculated, may be lower.", "r²SCAN can give a metal moments that are too large, or that the real one lacks, and can choose the wrong order."], "caution": "The crystal's structure or ground state is in some doubt; see the notes after the results.", "structure": {"cell": {"a": 9.769, "c": 5.875}, "sites": [["Ca", "2a", 0, 0, 0], ["Mn", "8f", 0.25, 0.25, 0.25], ["In", "8i", 0.3303, 0, 0], ["In", "8j", 0.2739, 0.5, 0]], "relaxed_in": "r²SCAN", "starting_structure": "a guess, made by putting other elements into a known structure and scaling its cell"}, "ground_state": {"method": "r²SCAN", "program": "dft", "energy_above_hull_meV_per_atom": 30, "magnetic_order": "ferromagnetic", "kind_of_order_is_decided_in_this_method": false}, "notes_on_the_results": {"notes": ["The anisotropy is not settled, since spin–orbit coupling cants the spins or mixes the levels too strongly for second variation to hold. Second variation gives K = −0.278 MJ/m³, which isn't given as a value. Spin–orbit coupling is added to the collinear state by second variation. In r²SCAN the spin moments within atomic spheres are Ca −0.04, Mn 3.89, In1 −0.05, In2 −0.07 μB. The net spin moment gives μ₀M = 0.62 T. The finest k-mesh has 5,184 points, with 156 empty bands and a smearing of 0.1 eV.", "The remaining notes are on the crystal's structure and ground state.", "The magnetic order is undecided, since the lowest states are too close to rank with confidence."]}, "run_times": {"this_calculation": ["r²SCAN single point with force-theorem magnetic anisotropy, 3 runs (13 atoms, 192 k-points, spin-polarised): from 1.7 min to 13 min (5,184-point k-mesh for the non-self-consistent bands) on 16 vCPUs (Intel Xeon), summing to 19 min.", "pymatgen, Ewald sums of magnetic dipoles: 1 s on 4 vCPUs (AMD EPYC).", "Together these used 5.0 vCPU-hours."]}}